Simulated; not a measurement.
{"material": "P4₂/mnm IrO₂(110) on P-3m1 SbTe(0001)", "family": "metals on semiconductors and insulators", "design": {"substrate": "SbTe", "film": "IrO2", "fit": 1}, "method": "Our DFT code. r²SCAN+rVV10 with PAW at 480 eV and a dipole correction, on two stoichiometric slabs that meet at one interface, in vacuum. A metal's slab is about 12 Å thick, and another's about 18 to 22 Å, or less in the densest crystals. The learned potential PET-MAD, with D3, thins the strained film, relaxes each slab's far face, and searches the placings of a few stored endings. It moves a magnetic metal, and some other magnets, only as a whole, and those thin as a usual metal does. For up to three pairs of endings, DFT then relaxes up to 6 Å on each side of the interface, with the rest of the film rigid, and the same atoms of each slab alone. The values are those of the pair with the highest work of separation less the cost of its two cuts, which is the potential's less what the bare slabs gain in DFT. Band edges are the unstrained bulk crystals' in HSE06, plus spin–orbit shifts from r²SCAN in VASP where an element is as heavy as Cu (in a magnet, only with Se, Br, Te or I). They are lined up by the atoms' potentials in each slab's middle, and followed to the interface along any field there. Where a metal's carriers enter r²SCAN's own bands, they are read just behind the relaxed atoms. The crystals were relaxed once beforehand in VASP's r²SCAN+rVV10, and PET-MAD ranked their faces.", "check_against_measurements": {"summary": "The barriers were compared with published measurements on 249 pairs, whatever face was measured and with a pair's two barriers related by its measured gap, and were 0.45 eV off for electrons and 0.53 for holes (root mean square), with the largest misses on wide gaps. Their differences between two substrates under one metal beat predicting none, though for electrons only narrowly without the gaps of over 5 eV, but those between two metals on one substrate didn't: they were 0.44 eV off against 0.38, though 70% of those measured at 0.2 eV or more had the right sign. The works were compared with those of 62 pairs, mostly from liquid drops on ceramics or glass and then raised by 28% (the median by which the solid metals' calculated surface energies exceed their liquids' measured surface tensions), and were 0.76 J/m² too high on average, most of all on nitrides, SiC and diamond, and their differences were worse than predicting none (1.04 against 0.54 J/m²). The dipole is unchecked. Where two metals' barriers were calculated to differ by 0.65 eV or more, the measured difference was typically a third of that, so a ranking of metals is the calculation's, and may not hold in real contacts. The 25 electron barriers that were calculated at 0.6 eV or less, with 1.5 eV or more for holes, were 0.5 eV too low on average. About a fifth of the library was added after this comparison: most of its magnets, ordered alloys and semimetals, every crystal of over 24 atoms, and those with Pr, Nd or a noble gas. Eleven electron barriers with those metals, seven of them Cr's, were then 0.77 eV off, or 0.43 without Cr on BN, which was 2.2 eV too low. Three more were stopped unfinished.", "properties": {"electron barrier": {"bar": "missed, with an error in a change of substrate of 0.63 eV, against a bar of 0.40 and 1.31 for predicting no change", "least_change_taken_as_resolved": "0.65 eV"}, "hole barrier": {"bar": "missed, with an error in a change of substrate of 0.80 eV, against a bar of 0.40 and 1.71 for predicting no change", "least_change_taken_as_resolved": "0.8 eV"}}, "failed": {"a barrier's change between two metals on one substrate": "an error of 0.44 eV, against a bar of 0.40 and 0.38 for predicting no change", "work of separation": "an error in a change of 1.04 J/m², against a bar of 0.45 and 0.54 for predicting no change"}}, "known_limit": "Against measurements of liquid metals on crystals with a gap, this method's works of separation did worse than predicting no change. They are those of ideal, clean faces, and can be many times the measured ones, above all on diamond, SiC and nitrides.", "no_result": "The band edges of bulk SbTe couldn't be calculated, so no DFT was run on the interface. The electrons did not reach self-consistency.", "run_times": ["r²SCAN+rVV10 potentials and edges of a bulk crystal in our DFT code (12 atoms): 6 s on 16 vCPUs (AMD EPYC).", "HSE06 band edges of a bulk crystal in our DFT code (12 atoms): 38 s on 16 vCPUs (AMD EPYC).", "a step, with no result: 763 s on 16 vCPUs (AMD EPYC).", "structure search with the learned potential PET-MAD and D3 (192 atoms): 571 s on 16 vCPUs (AMD EPYC)."]}